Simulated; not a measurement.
{"material": "Fm-3m CaF₂(111) on C2/c PaCl₅(11-1)", "family": "junctions of semiconductors and insulators", "design": {"substrate": "PaCl5", "film": "CaF2", "fit": 1}, "method": "One abrupt interface between two stoichiometric slabs in vacuum, at 0 K, with the film strained to the substrate. Indices are on the axes of each space group's standard setting. Each crystal was relaxed beforehand in r²SCAN+rVV10 in VASP. The learned potential PET-MAD ranked its faces and endings, and with D3 chose the arrangement, and but for magnetic metals and some other magnets set the film's thinning and inner displacements and each slab's far face, which DFT holds as they are. r²SCAN+rVV10 in our DFT code (PAW, 480 eV, dipole correction) relaxed up to 6 Å on each side of the interface, and the same atoms of each slab alone, for up to three pairs of endings. The values are those of the pair with the highest work of separation less the cost of its two cuts, which is the potential's less what the bare slabs gain in DFT. Band edges are those of the unstrained bulk crystals in HSE06, plus any spin–orbit shift from r²SCAN in VASP, lined up by the atoms' potentials in each slab's middle, and followed to the interface along any field there.", "check_against_measurements": {"summary": "The valence offsets were compared with published measurements on 103 pairs, whatever face was measured, and the conduction offsets on 40, many of them derived from measured gaps. They were 0.91 and 0.93 eV off (root mean square). Half of the valence offsets were within 0.38 eV, but 19 missed by over 1 eV, and the worst by 3.9 eV. Sorted afterwards, those with a face that is said to be made neutral by a partly filled plane, or with a warning of a field, did no better than predicting no change, and those with a gap of over 6 eV were about 1.2 eV off. The work and the dipole are unchecked. About a fifth of the library was added after this comparison: most of its magnets, ordered alloys and semimetals, every crystal of over 24 atoms, and those with Pr, Nd or a noble gas.", "properties": {"valence offset": {"bar": "missed, with a mean error in a change of 0.92 eV, against a bar of 0.35 and 1.76 for predicting no change", "least_change_taken_as_resolved": "0.95 eV"}, "conduction offset": {"bar": "missed, with a mean error in a change of 0.70 eV, against a bar of 0.35 and 1.42 for predicting no change", "least_change_taken_as_resolved": "0.95 eV"}}}, "known_limit": "Our DFT code often warns that a k-mesh, which is shifted off Γ, lacks the crystal's symmetry. For 107 bulk crystals with that warning, the HSE06 gaps were within 0.1 eV of VASP's. Its effect on the slabs is untested.", "warnings": ["Nothing tests how far the two crystals would react in time, or whether this interface could be grown. Other faces, endings or oxygen contents can give very different values."], "substrate": {"formula": "PaCl5", "space_group": "C2/c", "lattice_lengths_A": [7.935, 11.316, 8.408], "face": "(11-1)", "cells_in_the_ending": 1, "outer_planes_before_relaxing": "Cl₂, PaCl at 1.4 Å, Cl₂ at 2.7 Å", "on_the_relaxed_bare_face": "each element's outermost atom lies at a depth of 0.0 Å for Cl and 1.9 Å for Pa", "hse06_gap_eV": 3.5, "r2scan_rvv10_gap_without_spin_orbit_coupling_eV": 2.66, "spin_orbit_coupling_included": true, "bare_ionisation_energy_eV": 9.07, "bare_electron_affinity_eV": 5.57}, "film": {"formula": "CaF2", "space_group": "Fm-3m", "lattice_lengths_A": [5.427, 5.427, 5.427], "face": "(111)", "cells_in_the_ending": 1, "outer_planes_before_relaxing": "F, Ca at 0.8 Å, F at 1.6 Å", "on_the_relaxed_bare_face": "each element's outermost atom lies at a depth of 0.0 Å for F and 0.8 Å for Ca", "note": "The lattice lengths are the unstrained crystal's, and the bare levels the strained film's.", "hse06_gap_eV": 9.49, "r2scan_rvv10_gap_without_spin_orbit_coupling_eV": 7.94, "spin_orbit_coupling_included": false, "bare_ionisation_energy_eV": 9.71, "bare_electron_affinity_eV": 0.22}, "fit": "5 cells of CaF₂(111) on 1 of PaCl₅(11-1), with [1-21] along [1-10], in 63.8 Å² and 138 atoms; the film is strained by +4.3% and −4.0% in the plane and +0.3% along its normal", "values": {"valence_offset_eV": -2.19, "conduction_offset_eV": 3.8, "work_of_separation_J_per_m2": 0.34, "shortest_distance_across_A": 2.25, "interface_dipole_eV": -1.56, "alignment": "straddling (type I), with the lower conduction edge in PaCl₅ and the higher valence edge in PaCl₅"}, "standard_errors": {}, "definitions": {"valence_offset_eV": "The film's valence edge less the substrate's.", "conduction_offset_eV": "The film's conduction edge less the substrate's.", "work_of_separation_J_per_m2": "The energy to part the interface into two relaxed slabs, with the film still strained.", "shortest_distance_across_A": "The shortest distance between an atom of the substrate and one of the film.", "interface_dipole_eV": "How far joining raises the film's levels against the substrate's, from where a common vacuum level puts them."}, "search": ["the learned potential PET-MAD, with D3's dispersion, relaxed 32 placings of 2 pairs of endings, and has a work of separation of 0.36 J/m² for this one", "PaCl₅ ends, before relaxing and in one cell of its face, in Cl₂, PaCl at 1.4 Å, Cl₂ at 2.7 Å", "CaF₂ ends, before relaxing and in one cell of its face, in F, Ca at 0.8 Å, F at 1.6 Å"], "other_endings": ["in the same DFT with PaCl₅ ending in Cl, Cl at 0.8 Å, PaCl at 2.1 Å, Cl₂ at 2.9 Å (the cut goes through a plane of Cl₂, and leaves it partly filled, with Cl), which ranks 0.20 J/m² behind: valence offset −0.72 eV, conduction offset +5.27 eV, dipole +0.02 eV and work of separation 0.12 J/m², with a bare ionisation energy of 8.97 eV for PaCl₅ and F–Cl nearest across (its joined cell's furthest atom, of Cl, moved 1.83 Å; less sure, for a rearranged joined cell and a rearranged bare slab)"], "bonding": "shortest distance across 2.25 Å (F–Pa, the film's atom first); contacts within 1.17 times their covalent radii and 0.7 Å of both atoms' shortest: F–Pa 1.6 per nm² at 2.25 Å, Ca–Cl 3.1 per nm² at 2.85–3.02 Å", "structure": {"cell_A": [[6.91, 0.0, 0.0], [-3.167, 9.233, 0.0], [0.0, 0.0, 56.0]], "symbols": "Cl Cl Pa Cl Cl Cl Cl Cl Cl Pa Cl Cl Cl Cl Pa Cl Cl Cl Cl Cl Cl Pa Cl Cl Cl Cl Pa Cl Cl Cl Cl Cl Cl Pa Cl Cl Cl Cl Pa Cl Cl Cl Cl Cl Cl Pa Cl Cl F Ca F F Ca F F Ca F F Ca F F Ca F F Ca F F Ca F F Ca F F Ca F F Ca F F Ca F F Ca F F Ca F F Ca F F Ca F F Ca F F Ca F F Ca F F Ca F F Ca F F Ca F F Ca F F Ca F F Ca F F Ca F F Ca F F Ca F F Ca F F Ca F F Ca F", "substrate_atoms": 48, "positions_from_the_learned_potential_A": [[1.6, 8.58, 7.27], [1.59, 0.99, 6.6], [3.32, 1.06, 8.43], [4.8, 2.93, 7.62], [1.88, 2.67, 9.74], [-1.05, 8.24, 9.78], [4.95, 0.72, 10.62], [2.08, 6.19, 10.48], [-1.37, 5.84, 11.8], [0.75, 7.69, 11.95], [0.14, 2.55, 12.75], [3.53, 3.48, 12.77], [2.79, 8.35, 13.26], [-0.68, 9.21, 13.3], [-1.29, 4.16, 14.02], [0.83, 5.95, 14.15], [4.33, 5.76, 15.4], [4.62, 2.09, 15.5], [0.36, 3.66, 16.2], [-2.52, 9.22, 16.3], [0.98, 9.03, 17.55], [6.27, 1.59, 17.67], [2.49, 5.78, 18.39], [-0.98, 6.64, 18.44], [1.4, 2.29, 18.93], [4.84, 3.15, 18.97], [1.07, 7.34, 19.69], [3.18, 9.13, 19.82], [-0.23, 8.94, 21.06], [0.06, 5.27, 21.16], [2.72, 6.84, 21.87], [3.01, 3.17, 21.96], [-0.41, 2.98, 23.21], [1.71, 4.77, 23.34], [-2.07, 8.96, 24.06], [4.54, 0.58, 24.1], [3.81, 5.46, 24.58], [0.3, 6.35, 24.67], [-0.33, 1.25, 25.4], [1.86, 3.04, 25.51], [5.31, 2.87, 26.82], [2.43, 8.32, 26.88], [1.43, 0.64, 27.46], [-1.73, 6.17, 28.62], [1.89, 6.57, 29.63], [3.85, 8.2, 29.29], [-0.76, 9.04, 30.25], [5.71, 1.1, 29.91], [-0.5, 4.37, 49.4], [0.69, 6.22, 48.58], [1.8, 4.36, 47.78], [0.62, 6.25, 46.25], [1.72, 4.39, 45.46], [-0.56, 4.38, 44.66], [1.66, 4.43, 43.1], [-0.62, 4.42, 42.31], [0.61, 6.25, 41.52], [-0.65, 4.43, 39.96], [0.59, 6.26, 39.17], [1.7, 4.41, 38.38], [0.53, 6.3, 36.82], [1.63, 4.44, 36.04], [-0.67, 4.5, 35.22], [1.57, 4.45, 33.75], [-0.78, 4.49, 32.9], [0.47, 6.25, 32.25], [-0.38, 8.07, 49.4], [3.97, 0.67, 48.58], [1.92, 8.05, 47.78], [3.9, 0.71, 46.25], [1.84, 8.09, 45.46], [-0.45, 8.08, 44.66], [1.77, 8.12, 43.1], [-0.51, 8.11, 42.31], [3.89, 0.71, 41.52], [-0.53, 8.12, 39.96], [3.87, 0.72, 39.17], [1.82, 8.1, 38.38], [3.82, 0.75, 36.82], [1.78, 8.12, 36.03], [-0.47, 8.12, 35.22], [1.86, 8.13, 33.67], [-0.42, 8.16, 32.92], [3.86, 0.83, 32.45], [3.01, 6.22, 49.4], [-2.71, 8.06, 48.58], [-1.6, 6.2, 47.78], [4.13, 8.1, 46.25], [-1.67, 6.24, 45.46], [2.95, 6.23, 44.66], [-1.74, 6.27, 43.1], [2.89, 6.26, 42.31], [4.12, 8.1, 41.52], [2.87, 6.27, 39.96], [4.1, 8.11, 39.17], [-1.7, 6.25, 38.38], [4.05, 8.14, 36.81], [-1.78, 6.3, 36.0], [2.87, 6.25, 35.24], [-1.92, 6.46, 33.6], [2.73, 6.2, 32.85], [3.74, 7.98, 31.53], [2.9, 2.52, 49.4], [4.08, 4.37, 48.58], [5.2, 2.51, 47.78], [4.02, 4.4, 46.25], [5.12, 2.55, 45.46], [2.83, 2.54, 44.66], [5.06, 2.58, 43.1], [2.77, 2.57, 42.31], [4.01, 4.41, 41.52], [2.75, 2.58, 39.96], [3.98, 4.42, 39.17], [5.1, 2.56, 38.38], [3.92, 4.44, 36.82], [5.03, 2.6, 36.04], [2.71, 2.53, 35.22], [4.99, 2.71, 33.77], [2.63, 2.61, 32.92], [3.86, 4.41, 32.11], [6.3, 0.68, 49.4], [0.57, 2.52, 48.58], [1.69, 0.66, 47.78], [0.5, 2.56, 46.25], [1.61, 0.7, 45.46], [6.23, 0.69, 44.66], [1.54, 0.73, 43.1], [6.17, 0.72, 42.31], [0.49, 2.56, 41.52], [6.15, 0.73, 39.96], [0.47, 2.57, 39.17], [1.59, 0.71, 38.38], [0.41, 2.6, 36.81], [1.52, 0.73, 36.01], [6.14, 0.76, 35.25], [1.36, 0.62, 33.62], [6.07, 0.87, 32.91], [0.39, 2.67, 32.19]], "relaxed_positions_A": [[1.6, 8.58, 7.27], [1.59, 0.99, 6.6], [3.32, 1.06, 8.43], [4.8, 2.93, 7.62], [1.88, 2.67, 9.74], [-1.05, 8.24, 9.78], [4.95, 0.72, 10.62], [2.08, 6.19, 10.48], [-1.37, 5.84, 11.8], [0.75, 7.69, 11.95], [0.14, 2.55, 12.75], [3.53, 3.48, 12.77], [2.79, 8.35, 13.26], [-0.68, 9.21, 13.3], [-1.29, 4.16, 14.02], [0.83, 5.95, 14.15], [4.33, 5.76, 15.4], [4.62, 2.09, 15.5], [0.36, 3.66, 16.2], [-2.52, 9.22, 16.3], [0.98, 9.03, 17.55], [6.27, 1.59, 17.67], [2.49, 5.78, 18.39], [-0.98, 6.64, 18.44], [1.4, 2.29, 18.93], [4.84, 3.15, 18.97], [1.07, 7.34, 19.69], [3.18, 9.13, 19.82], [-0.23, 8.94, 21.06], [0.06, 5.27, 21.16], [2.72, 6.84, 21.87], [3.01, 3.17, 21.96], [-0.41, 2.98, 23.21], [1.71, 4.77, 23.34], [-2.07, 8.96, 24.06], [4.54, 0.58, 24.1], [3.74, 5.49, 24.62], [0.28, 6.3, 24.67], [-0.32, 1.27, 25.36], [1.81, 3.04, 25.46], [5.34, 2.91, 26.76], [2.37, 8.45, 26.91], [1.38, 0.66, 27.43], [-1.75, 6.29, 28.47], [1.96, 6.54, 29.6], [3.81, 8.24, 29.25], [-0.83, 9.04, 30.25], [5.73, 1.13, 29.89], [-0.47, 4.39, 49.36], [0.71, 6.23, 48.54], [1.83, 4.37, 47.75], [0.64, 6.26, 46.21], [1.75, 4.41, 45.42], [-0.54, 4.4, 44.62], [1.68, 4.44, 43.06], [-0.6, 4.43, 42.27], [0.63, 6.27, 41.48], [-0.62, 4.44, 39.92], [0.61, 6.28, 39.13], [1.73, 4.42, 38.34], [0.55, 6.31, 36.8], [1.65, 4.45, 36.01], [-0.66, 4.51, 35.2], [1.59, 4.47, 33.72], [-0.76, 4.5, 32.88], [0.48, 6.26, 32.22], [-0.36, 8.08, 49.36], [3.99, 0.69, 48.54], [1.94, 8.07, 47.75], [3.93, 0.72, 46.21], [1.86, 8.1, 45.42], [-0.43, 8.09, 44.62], [1.8, 8.14, 43.06], [-0.48, 8.13, 42.27], [3.91, 0.73, 41.48], [-0.51, 8.14, 39.92], [3.89, 0.74, 39.13], [1.84, 8.11, 38.34], [3.83, 0.77, 36.79], [1.8, 8.14, 36.01], [-0.46, 8.13, 35.22], [1.87, 8.14, 33.66], [-0.39, 8.17, 32.93], [3.87, 0.84, 32.42], [3.04, 6.23, 49.36], [-2.69, 8.08, 48.54], [-1.57, 6.22, 47.75], [4.16, 8.11, 46.21], [-1.65, 6.26, 45.42], [2.97, 6.24, 44.62], [-1.72, 6.29, 43.06], [2.91, 6.28, 42.27], [4.14, 8.11, 41.48], [2.89, 6.29, 39.92], [4.12, 8.13, 39.13], [-1.67, 6.27, 38.34], [4.07, 8.16, 36.79], [-1.76, 6.31, 35.98], [2.88, 6.26, 35.22], [-1.9, 6.49, 33.57], [2.75, 6.22, 32.84], [3.66, 8.02, 31.48], [2.92, 2.54, 49.36], [4.11, 4.38, 48.54], [5.22, 2.53, 47.75], [4.04, 4.42, 46.21], [5.15, 2.56, 45.42], [2.86, 2.55, 44.62], [5.08, 2.6, 43.06], [2.8, 2.59, 42.27], [4.03, 4.42, 41.48], [2.78, 2.6, 39.92], [4.01, 4.43, 39.13], [5.12, 2.57, 38.34], [3.94, 4.45, 36.79], [5.05, 2.61, 36.01], [2.72, 2.55, 35.19], [5.02, 2.71, 33.74], [2.65, 2.62, 32.88], [3.88, 4.42, 32.1], [6.32, 0.69, 49.36], [0.59, 2.54, 48.54], [1.71, 0.68, 47.75], [0.53, 2.57, 46.21], [1.63, 0.72, 45.42], [6.26, 0.7, 44.62], [1.57, 0.75, 43.06], [6.2, 0.74, 42.27], [0.52, 2.57, 41.48], [6.17, 0.75, 39.92], [0.5, 2.59, 39.13], [1.61, 0.73, 38.34], [0.43, 2.62, 36.78], [1.53, 0.74, 35.99], [6.16, 0.77, 35.23], [1.38, 0.62, 33.6], [6.09, 0.87, 32.88], [0.41, 2.68, 32.19]], "largest_force_eV_per_A": 0.036}, "run_times": ["structure search with the learned potential PET-MAD and D3 (138 atoms): 362 s on 16 vCPUs (AMD EPYC).", "r²SCAN+rVV10 potentials and edges of a bulk crystal in our DFT code (12 atoms): 25 s on 16 vCPUs (AMD EPYC).", "HSE06 band edges of a bulk crystal in our DFT code (12 atoms): 91 s on 16 vCPUs (AMD EPYC).", "r²SCAN+rVV10 potentials and edges of a bulk crystal in our DFT code (3 atoms): 9 s on 16 vCPUs (Intel Xeon).", "HSE06 band edges of a bulk crystal in our DFT code (3 atoms): 5 s on 16 vCPUs (Intel Xeon).", "r²SCAN+rVV10 relaxation of a slab in our DFT code, 4 runs (48 to 138 atoms): 165 to 1,301 s each on 16 vCPUs (AMD EPYC).", "r²SCAN+rVV10 single point of a slab in our DFT code, 4 runs (48 to 138 atoms): 60 to 876 s each on 16 vCPUs (AMD EPYC, Intel Xeon).", "r²SCAN+rVV10 relaxation of a slab in our DFT code (90 atoms): 60 s on 16 vCPUs (AMD EPYC).", "r²SCAN+rVV10 single point of a slab in our DFT code (90 atoms): 32 s on 16 vCPUs (AMD EPYC)."]}